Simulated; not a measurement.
{"series": "Adsorption of Cl on GaN(10-10)", "what_changes": "how the surface is ended", "about": "These values are gathered from the members' own records, and the series may have further members that aren't given here. A pair of members is compared in the methods that have both. The methods disagree on it if two put it in opposite orders, each by more than any stated margin, and it's otherwise too close to tell if one is within that margin. Signs are counted likewise. A percentage is null where the mean size is within the margin. Agreement between methods doesn't show that they're right.", "quantities": [{"quantity": "adsorption energy, in eV", "methods_and_checks": ["Plane-wave PAW DFT, with one adsorbate in a periodic slab's cell. A learned potential proposed the poses, r²SCAN+rVV10 relaxed the best, and the other functionals took its lowest structure, which they relaxed again on metals and left as it was elsewhere, so another form may be lower in them. Each value is for the lowest structure found in which the adsorbate stays whole, counted from the clean slab and the free adsorbate, and is negative for binding. A member that reacted in every start, or in effect in its lowest structure, is missing. Reactions weren't searched for and no barrier was calculated, so a member with no remark on a lower product may be only metastable too. Members can also differ in their cell, as each one's coverage shows, and unlike surfaces in their slab's thickness and in how fully they're ended."], "members": [{"member": "bare GaN(10-10)", "note": "1.0 per nm²; Cl bonded to the surface's Ga at 2.16 Å; its class is unchecked against measurements", "r²SCAN+rVV10": -2.95, "rev-vdW-DF2": -2.66, "RPBE-D3": -2.62, "HSE06-D3": -2.87, "ωB97M-V": -2.69}, {"member": "GaN(10-10), with one F on each top Ga and one H on each top N", "note": "1.0 per nm²; hydrogen-bonded; its class is unchecked against measurements", "r²SCAN+rVV10": -0.41, "rev-vdW-DF2": -0.4, "RPBE-D3": -0.34, "HSE06-D3": -0.33, "ωB97M-V": -0.26}, {"member": "GaN(10-10), with one NH₂ on each top Ga and one H on each top N", "note": "1.0 per nm²; hydrogen-bonded; its class is unchecked against measurements", "r²SCAN+rVV10": -1.64, "rev-vdW-DF2": -1.62, "RPBE-D3": -1.59, "HSE06-D3": -1.46, "ωB97M-V": -1.13}, {"member": "GaN(10-10), with one OH on each top Ga and one H on each top N", "note": "1.0 per nm²; Cl partly bonded to the surface's O at 2.37 Å, hydrogen-bonded; its class is unchecked against measurements", "r²SCAN+rVV10": -0.96, "rev-vdW-DF2": -1.0, "RPBE-D3": -0.88, "HSE06-D3": -0.8, "ωB97M-V": -0.62}], "agreement": {"margin": 0.05, "all methods": {"on_each_member's_sign": {"agree": 4, "disagree": 0}, "on_each_pair's_order": {"agree": 6, "disagree": 0}}, "rev-vdW-DF2 against r²SCAN+rVV10": {"on_each_member's_sign": {"agree": 4, "disagree": 0}, "on_each_pair's_order": {"agree": 6, "disagree": 0}, "mean_difference": 0.07, "mean_absolute_difference_as_percent_of_the_mean_size": 6.0, "mean_absolute_difference_in_changes_between_members_as_percent_of_their_mean_size": 12.0}, "RPBE-D3 against r²SCAN+rVV10": {"on_each_member's_sign": {"agree": 4, "disagree": 0}, "on_each_pair's_order": {"agree": 6, "disagree": 0}, "mean_difference": 0.132, "mean_absolute_difference_as_percent_of_the_mean_size": 8.9, "mean_absolute_difference_in_changes_between_members_as_percent_of_their_mean_size": 10.2}, "HSE06-D3 against r²SCAN+rVV10": {"on_each_member's_sign": {"agree": 4, "disagree": 0}, "on_each_pair's_order": {"agree": 6, "disagree": 0}, "mean_difference": 0.125, "mean_absolute_difference_as_percent_of_the_mean_size": 8.4, "mean_absolute_difference_in_changes_between_members_as_percent_of_their_mean_size": 4.6}, "ωB97M-V against r²SCAN+rVV10": {"on_each_member's_sign": {"agree": 4, "disagree": 0}, "on_each_pair's_order": {"agree": 6, "disagree": 0}, "mean_difference": 0.315, "mean_absolute_difference_as_percent_of_the_mean_size": 21.1, "mean_absolute_difference_in_changes_between_members_as_percent_of_their_mean_size": 14.0}}}]}